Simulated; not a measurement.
{"series": "Adsorption of substituted benzenes on TiN(111), with a full layer of O in the places of the next N, and H on one O in three", "what_changes": "the substituent", "about": "These values are gathered from the members' own records, and the series may have further members that aren't given here. A pair of members is compared in the methods that have both. The methods disagree on it if two put it in opposite orders, each by more than any stated margin, and it's otherwise too close to tell if one is within that margin. Signs are counted likewise. A percentage is null where the mean size is within the margin. Agreement between methods doesn't show that they're right.", "quantities": [{"quantity": "adsorption energy, in eV", "methods_and_checks": ["Plane-wave PAW DFT, with one adsorbate in a periodic slab's cell. A learned potential proposed the poses, r²SCAN+rVV10 relaxed the best, and the other functionals took its lowest structure, which they relaxed again on metals and left as it was elsewhere, so another form may be lower in them. Each value is for the lowest structure found in which the adsorbate stays whole, counted from the clean slab and the free adsorbate, and is negative for binding. A member that reacted in every start, or in effect in its lowest structure, is missing. Reactions weren't searched for and no barrier was calculated, so a member with no remark on a lower product may be only metastable too. Members can also differ in their cell, as each one's coverage shows, and unlike surfaces in their slab's thickness and in how fully they're ended."], "members": [{"member": "C6H6", "note": "1.1 per nm²; no bond to the surface; its class is unchecked against measurements", "r²SCAN+rVV10": -0.55, "rev-vdW-DF2": -0.48, "vdW-DF2": -0.46}, {"member": "aniline", "note": "1.1 per nm²; hydrogen-bonded; its class is unchecked against measurements", "r²SCAN+rVV10": -0.91, "rev-vdW-DF2": -0.86, "vdW-DF2": -0.8}, {"member": "PhSH", "note": "1.1 per nm²; hydrogen-bonded; its class is unchecked against measurements", "r²SCAN+rVV10": -0.87, "rev-vdW-DF2": -0.8, "vdW-DF2": -0.75}, {"member": "benzaldehyde", "note": "1.1 per nm²; O bonded to the surface's Ti at 1.87 Å, with 3 Ti–N bonds of the slab opened; its class is unchecked against measurements", "r²SCAN+rVV10": -1.07, "rev-vdW-DF2": -0.68, "vdW-DF2": -1.23}], "agreement": {"margin": 0.05, "all methods": {"on_each_member's_sign": {"agree": 4, "disagree": 0}, "on_each_pair's_order": {"agree": 3, "disagree": 2, "too_close_to_tell": 1}}, "rev-vdW-DF2 against r²SCAN+rVV10": {"on_each_member's_sign": {"agree": 4, "disagree": 0}, "on_each_pair's_order": {"agree": 3, "disagree": 2, "too_close_to_tell": 1}, "mean_difference": 0.145, "mean_absolute_difference_as_percent_of_the_mean_size": 17.1, "mean_absolute_difference_in_changes_between_members_as_percent_of_their_mean_size": 63.8}, "vdW-DF2 against r²SCAN+rVV10": {"on_each_member's_sign": {"agree": 4, "disagree": 0}, "on_each_pair's_order": {"agree": 5, "disagree": 0, "too_close_to_tell": 1}, "mean_difference": 0.04, "mean_absolute_difference_as_percent_of_the_mean_size": 14.1, "mean_absolute_difference_in_changes_between_members_as_percent_of_their_mean_size": 53.7}}}]}